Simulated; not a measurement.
{"material": "I-42d AgAlS₂(101) on P6₃/mmc BN(0001)", "family": "junctions of semiconductors and insulators", "design": {"substrate": "BN", "film": "AgAlS2", "fit": 1}, "method": "One abrupt interface between two stoichiometric slabs in vacuum, at 0 K, with the film strained to the substrate. Each crystal was relaxed beforehand in r²SCAN+rVV10 in VASP. The learned potential PET-MAD ranked its faces and endings, and with D3 chose the arrangement, and but for a ferromagnet set the film's thinning and inner displacements and each slab's far face, which DFT holds as they are. r²SCAN+rVV10 in our DFT code (PAW, 480 eV, dipole correction) relaxed up to 6 Å on each side of the interface, and the same atoms of each slab alone, for up to three pairs of endings. The values are those of the pair with the highest work of separation less what its two cuts cost in the potential. Band edges are those of the unstrained bulk crystals in HSE06, plus any spin–orbit shift from r²SCAN in VASP, lined up by the atoms' potentials in each slab's middle, and followed to the interface along any field there.", "check_against_measurements": {"summary": "The valence offsets were compared with published measurements on 103 pairs, whatever face was measured, and the conduction offsets on 40, many of them derived from measured gaps. They were 0.91 and 0.93 eV off (root mean square). Half of the valence offsets were within 0.38 eV, but 19 missed by over 1 eV, and the worst by 3.9 eV. Sorted afterwards, those with a face that is said to be made neutral by a partly filled plane, or with a warning of a field, did no better than predicting no change, and those with a gap of over 6 eV were about 1.2 eV off. The work and the dipole are unchecked. About a fifth of the library was added after this comparison: most of its magnets, ordered alloys and semimetals, every crystal of over 24 atoms, and those with Pr, Nd or a noble gas.", "properties": {"valence offset": {"bar": "missed, with a mean error in a change of 0.92 eV, against a bar of 0.35 and 1.76 for predicting no change", "least_change_taken_as_resolved": "0.95 eV"}, "conduction offset": {"bar": "missed, with a mean error in a change of 0.70 eV, against a bar of 0.35 and 1.42 for predicting no change", "least_change_taken_as_resolved": "0.95 eV"}}}, "known_limit": "Where a line on other endings gives only their values, their warnings weren't printed. Such an ending may have a field, charge in its bands, next to no gap or rearranged atoms, as about half of those in a test of junctions did. Our DFT code often warns that a k-mesh, which is shifted off Γ, lacks the crystal's symmetry. For 107 bulk crystals with that warning, the HSE06 gaps were within 0.1 eV of VASP's. Its effect on the slabs is untested.", "warnings": ["Nothing tests whether the two crystals would react, or whether this interface could be grown. Other faces, endings or oxygen contents can give very different values."], "substrate": {"formula": "BN", "space_group": "P6_3/mmc", "lattice_lengths_A": [2.502, 2.502, 6.471], "face": "(0001)", "cells_in_the_ending": 1, "outer_planes_before_relaxing": "BN, BN at 3.2 Å", "hse06_gap_eV": 5.52, "spin_orbit_coupling_included": false, "bare_ionisation_energy_eV": 6.58, "bare_electron_affinity_eV": 1.06}, "film": {"formula": "AgAlS2", "space_group": "I-42d", "lattice_lengths_A": [5.707, 5.707, 10.278], "face": "(101)", "cells_in_the_ending": 1, "outer_planes_before_relaxing": "Ag, S at 0.6 Å, Ag at 1.2 Å, S at 2.1 Å", "hse06_gap_eV": 3.19, "spin_orbit_coupling_included": true, "bare_ionisation_energy_eV": 6.61, "bare_electron_affinity_eV": 3.42}, "fit": "2 cells of AgAlS₂(101) on 12 of BN(0001), with [11-1] along [5-4-10], in 65.1 Å² and 208 atoms; the film is strained by +1.7% and −4.7% in the plane and +2.1% along its normal", "values": {"valence_offset_eV": 0.34, "conduction_offset_eV": -1.99, "work_of_separation_J_per_m2": 0.28, "shortest_distance_across_A": 3.2, "interface_dipole_eV": 0.37, "alignment": "straddling (type I), with the lower conduction edge in AgAlS₂ and the higher valence edge in AgAlS₂"}, "standard_errors": {}, "definitions": {"valence_offset_eV": "The film's valence edge less the substrate's.", "conduction_offset_eV": "The film's conduction edge less the substrate's.", "work_of_separation_J_per_m2": "The energy to part the interface into two relaxed slabs, with the film still strained.", "shortest_distance_across_A": "The shortest distance between an atom of the substrate and one of the film.", "interface_dipole_eV": "How far joining raises the film's levels against the substrate's, from where a common vacuum level puts them."}, "search": ["the learned potential PET-MAD, with D3's dispersion, relaxed 32 placings of 2 pairs of endings, and has a work of separation of 0.25 J/m² for this one", "BN ends, before relaxing and in one cell of its face, in BN, BN at 3.2 Å", "AgAlS₂ ends, before relaxing and in one cell of its face, in Ag, S at 0.6 Å, Ag at 1.2 Å, S at 2.1 Å"], "other_endings": ["in the same DFT with AgAlS₂ ending in S, Al at 0.4 Å, S at 1.0 Å, Al at 1.7 Å, which ranks 0.08 J/m² behind: valence offset −0.22 eV, conduction offset −2.55 eV, dipole +0.16 eV and work of separation 0.23 J/m²"], "bonding": "shortest distance across 3.20 Å (S–N, the film's atom first); contacts within 1.17 times their covalent radii and 0.7 Å of both atoms' shortest: none", "structure": {"cell_A": [[-1.251, 6.501, 0.0], [-10.009, 0.0, 0.0], [0.0, 0.0, 51.84]], "symbols": "B N B N B N B N B N B N B N B N B N B N B N B N B N B N B N B N B N B N B N B N B N B N B N B N B N B N B N B N B N B N B N B N B N B N B N B N B N B N B N B N B N B N B N B N B N B N B N B N B N B N B N B N B N B N B N B N B N B N B N B N B N B N B N B N B N B N B N B N B N B N B N B N S Al S Al S Ag S Ag S Al S Al S Ag S Ag S Al S Al S Ag S Ag S Al S Al S Ag S Ag S Al S Al S Ag S Ag S Al S Al S Ag S Ag S Al S Al S Ag S Ag S Al S Al S Ag S Ag", "substrate_atoms": 144, "positions_from_the_learned_potential_A": [[-7.49, 1.44, 6.58], [-6.24, 0.72, 6.58], [-6.27, 0.71, 9.9], [-7.52, 1.44, 9.9], [-7.51, 1.44, 13.27], [-6.26, 0.72, 13.27], [-6.26, 0.72, 16.5], [-7.51, 1.44, 16.5], [-7.5, 1.44, 19.87], [-6.25, 0.72, 19.86], [-6.27, 0.71, 23.22], [-7.52, 1.43, 23.21], [-8.74, 3.61, 6.58], [-7.49, 2.89, 6.58], [-7.52, 2.88, 9.9], [-8.77, 3.6, 9.9], [-8.76, 3.61, 13.27], [-7.51, 2.89, 13.27], [-7.51, 2.89, 16.5], [-8.76, 3.61, 16.5], [-8.76, 3.61, 19.87], [-7.5, 2.89, 19.87], [-7.52, 2.88, 23.2], [-8.78, 3.6, 23.18], [-9.99, 5.78, 6.58], [-8.74, 5.06, 6.58], [-8.77, 5.05, 9.9], [-10.02, 5.77, 9.9], [-10.01, 5.78, 13.27], [-8.76, 5.06, 13.27], [-8.76, 5.06, 16.5], [-10.01, 5.78, 16.5], [-10.01, 5.78, 19.87], [-8.76, 5.05, 19.86], [-8.77, 5.05, 23.21], [-10.03, 5.77, 23.22], [-4.99, 1.44, 6.58], [-3.74, 0.72, 6.58], [-3.76, 0.71, 9.9], [-5.01, 1.44, 9.9], [-5.0, 1.44, 13.27], [-3.75, 0.72, 13.27], [-3.75, 0.72, 16.5], [-5.0, 1.44, 16.5], [-5.0, 1.44, 19.86], [-3.75, 0.72, 19.86], [-3.77, 0.71, 23.19], [-5.02, 1.44, 23.22], [-6.24, 3.61, 6.58], [-4.99, 2.89, 6.58], [-5.01, 2.88, 9.9], [-6.27, 3.6, 9.9], [-6.26, 3.61, 13.27], [-5.0, 2.89, 13.27], [-5.0, 2.89, 16.5], [-6.26, 3.61, 16.5], [-6.25, 3.61, 19.87], [-5.0, 2.89, 19.86], [-5.02, 2.88, 23.21], [-6.27, 3.6, 23.19], [-7.49, 5.78, 6.58], [-6.24, 5.06, 6.58], [-6.27, 5.05, 9.9], [-7.52, 5.77, 9.9], [-7.51, 5.78, 13.27], [-6.26, 5.06, 13.27], [-6.26, 5.06, 16.5], [-7.51, 5.78, 16.5], [-7.51, 5.78, 19.87], [-6.25, 5.05, 19.86], [-6.27, 5.05, 23.17], [-7.52, 5.77, 23.2], [-2.49, 1.44, 6.58], [-1.23, 0.72, 6.58], [-1.26, 0.71, 9.9], [-2.51, 1.44, 9.9], [-2.5, 1.44, 13.27], [-1.25, 0.72, 13.27], [-1.25, 0.72, 16.5], [-2.5, 1.44, 16.5], [-2.5, 1.44, 19.86], [-1.25, 0.72, 19.86], [-1.27, 0.71, 23.19], [-2.52, 1.43, 23.22], [-3.74, 3.61, 6.58], [-2.49, 2.89, 6.58], [-2.51, 2.88, 9.9], [-3.76, 3.6, 9.9], [-3.75, 3.61, 13.27], [-2.5, 2.89, 13.27], [-2.5, 2.89, 16.5], [-3.75, 3.61, 16.5], [-3.75, 3.61, 19.86], [-2.5, 2.89, 19.86], [-2.52, 2.88, 23.22], [-3.77, 3.6, 23.21], [-4.99, 5.78, 6.58], [-3.74, 5.06, 6.58], [-3.76, 5.05, 9.9], [-5.01, 5.77, 9.9], [-5.0, 5.78, 13.27], [-3.75, 5.06, 13.27], [-3.75, 5.06, 16.5], [-5.0, 5.78, 16.5], [-5.0, 5.78, 19.87], [-3.75, 5.05, 19.86], [-3.77, 5.05, 23.18], [-5.02, 5.77, 23.12], [-9.99, 1.44, 6.58], [-8.74, 0.72, 6.58], [-8.77, 0.71, 9.9], [-10.02, 1.44, 9.9], [-10.01, 1.44, 13.27], [-8.76, 0.72, 13.27], [-8.76, 0.72, 16.5], [-10.01, 1.44, 16.5], [-10.01, 1.44, 19.87], [-8.76, 0.72, 19.86], [-8.78, 0.71, 23.19], [-10.03, 1.43, 23.13], [-1.23, 3.61, 6.58], [-9.99, 2.89, 6.58], [-10.02, 2.88, 9.9], [-1.26, 3.6, 9.9], [-1.25, 3.61, 13.27], [-10.01, 2.89, 13.27], [-10.01, 2.89, 16.5], [-1.25, 3.61, 16.5], [-1.25, 3.61, 19.87], [-10.01, 2.89, 19.86], [-10.03, 2.88, 23.18], [-1.27, 3.6, 23.21], [-2.49, 5.78, 6.58], [-1.23, 5.06, 6.58], [-1.26, 5.05, 9.9], [-2.51, 5.77, 9.9], [-2.5, 5.78, 13.27], [-1.25, 5.06, 13.27], [-1.25, 5.06, 16.5], [-2.5, 5.78, 16.5], [-2.5, 5.78, 19.86], [-1.25, 5.05, 19.86], [-1.27, 5.05, 23.22], [-2.52, 5.77, 23.21], [-6.08, 3.03, 45.26], [-6.27, 4.9, 44.22], [-8.09, 6.08, 44.53], [-6.82, 1.67, 43.69], [-4.53, 5.64, 43.09], [-8.79, 4.86, 42.46], [-1.26, 5.17, 41.75], [-5.51, 4.36, 41.15], [-7.7, 5.24, 40.22], [-6.35, 0.95, 39.84], [-3.96, 5.03, 39.2], [-8.45, 3.94, 38.55], [-10.56, 4.55, 38.14], [-4.9, 3.68, 37.27], [-7.29, 4.26, 36.64], [-5.85, 0.22, 36.05], [-3.69, 4.28, 35.12], [-7.98, 3.25, 34.75], [-9.96, 4.08, 34.1], [-10.07, 6.24, 33.45], [-6.56, 3.6, 33.05], [-6.52, 5.98, 32.18], [-7.66, 0.06, 31.55], [-7.57, 2.52, 31.01], [-4.1, 0.1, 30.01], [-9.63, 5.56, 29.66], [-6.0, 3.17, 29.08], [-6.05, 5.3, 28.27], [-8.19, 6.04, 27.97], [-3.02, 5.25, 27.42], [-5.19, 5.28, 26.24], [-8.99, 4.28, 26.61], [-1.7, 6.28, 45.26], [-0.64, 1.65, 44.22], [-2.46, 2.83, 44.53], [-2.44, 4.92, 43.69], [-8.91, 2.39, 43.09], [-3.16, 1.61, 42.46], [-5.64, 1.92, 41.75], [-9.89, 1.11, 41.15], [-2.07, 1.99, 40.22], [-1.98, 4.2, 39.84], [-8.34, 1.78, 39.2], [-2.82, 0.69, 38.55], [-4.93, 1.3, 38.14], [-9.28, 0.43, 37.27], [-1.66, 1.01, 36.64], [-1.48, 3.47, 36.05], [-8.07, 1.03, 35.12], [-3.6, 6.5, 34.75], [-4.33, 0.83, 34.1], [-4.44, 2.99, 33.45], [-0.93, 0.35, 33.05], [-0.89, 2.73, 32.18], [-3.28, 3.31, 31.55], [-3.19, 5.77, 31.01], [-9.74, 3.35, 30.01], [-3.99, 2.31, 29.66], [-1.62, 6.42, 29.08], [-0.43, 2.05, 28.27], [-2.56, 2.79, 27.97], [-7.4, 1.99, 27.43], [-9.57, 2.03, 26.25], [-3.34, 1.03, 26.6]], "relaxed_positions_A": [[-7.49, 1.44, 6.58], [-6.24, 0.72, 6.58], [-6.27, 0.71, 9.9], [-7.52, 1.44, 9.9], [-7.51, 1.44, 13.27], [-6.26, 0.72, 13.27], [-6.26, 0.72, 16.5], [-7.51, 1.44, 16.5], [-7.51, 1.44, 19.85], [-6.26, 0.72, 19.85], [-6.27, 0.71, 23.19], [-7.52, 1.43, 23.18], [-8.74, 3.61, 6.58], [-7.49, 2.89, 6.58], [-7.52, 2.88, 9.9], [-8.77, 3.6, 9.9], [-8.76, 3.61, 13.27], [-7.51, 2.89, 13.27], [-7.51, 2.89, 16.5], [-8.76, 3.61, 16.5], [-8.76, 3.61, 19.85], [-7.51, 2.88, 19.85], [-7.52, 2.88, 23.17], [-8.77, 3.6, 23.17], [-9.99, 5.78, 6.58], [-8.74, 5.06, 6.58], [-8.77, 5.05, 9.9], [-10.02, 5.77, 9.9], [-10.01, 5.78, 13.27], [-8.76, 5.06, 13.27], [-8.76, 5.06, 16.5], [-10.01, 5.78, 16.5], [-10.01, 5.78, 19.85], [-8.76, 5.05, 19.85], [-8.77, 5.04, 23.18], [-10.03, 5.77, 23.2], [-4.99, 1.44, 6.58], [-3.74, 0.72, 6.58], [-3.76, 0.71, 9.9], [-5.01, 1.44, 9.9], [-5.0, 1.44, 13.27], [-3.75, 0.72, 13.27], [-3.75, 0.72, 16.5], [-5.0, 1.44, 16.5], [-5.01, 1.44, 19.85], [-3.75, 0.72, 19.85], [-3.77, 0.71, 23.17], [-5.02, 1.43, 23.2], [-6.24, 3.61, 6.58], [-4.99, 2.89, 6.58], [-5.01, 2.88, 9.9], [-6.27, 3.6, 9.9], [-6.26, 3.61, 13.27], [-5.0, 2.89, 13.27], [-5.0, 2.89, 16.5], [-6.26, 3.61, 16.5], [-6.26, 3.61, 19.85], [-5.01, 2.88, 19.85], [-5.02, 2.88, 23.19], [-6.27, 3.6, 23.17], [-7.49, 5.78, 6.58], [-6.24, 5.06, 6.58], [-6.27, 5.05, 9.9], [-7.52, 5.77, 9.9], [-7.51, 5.78, 13.27], [-6.26, 5.06, 13.27], [-6.26, 5.06, 16.5], [-7.51, 5.78, 16.5], [-7.51, 5.77, 19.85], [-6.26, 5.05, 19.85], [-6.27, 5.04, 23.15], [-7.52, 5.76, 23.19], [-2.49, 1.44, 6.58], [-1.23, 0.72, 6.58], [-1.26, 0.71, 9.9], [-2.51, 1.44, 9.9], [-2.5, 1.44, 13.27], [-1.25, 0.72, 13.27], [-1.25, 0.72, 16.5], [-2.5, 1.44, 16.5], [-2.5, 1.44, 19.85], [-1.25, 0.72, 19.85], [-1.26, 0.71, 23.17], [-2.52, 1.43, 23.21], [-3.74, 3.61, 6.58], [-2.49, 2.89, 6.58], [-2.51, 2.88, 9.9], [-3.76, 3.6, 9.9], [-3.75, 3.61, 13.27], [-2.5, 2.89, 13.27], [-2.5, 2.89, 16.5], [-3.75, 3.61, 16.5], [-3.76, 3.61, 19.85], [-2.5, 2.88, 19.85], [-2.52, 2.88, 23.2], [-3.77, 3.6, 23.19], [-4.99, 5.78, 6.58], [-3.74, 5.06, 6.58], [-3.76, 5.05, 9.9], [-5.01, 5.77, 9.9], [-5.0, 5.78, 13.27], [-3.75, 5.06, 13.27], [-3.75, 5.06, 16.5], [-5.0, 5.78, 16.5], [-5.01, 5.77, 19.85], [-3.75, 5.05, 19.85], [-3.77, 5.05, 23.16], [-5.02, 5.77, 23.1], [-9.99, 1.44, 6.58], [-8.74, 0.72, 6.58], [-8.77, 0.71, 9.9], [-10.02, 1.44, 9.9], [-10.01, 1.44, 13.27], [-8.76, 0.72, 13.27], [-8.76, 0.72, 16.5], [-10.01, 1.44, 16.5], [-10.01, 1.44, 19.85], [-8.76, 0.72, 19.85], [-8.77, 0.71, 23.17], [-10.02, 1.43, 23.11], [-1.23, 3.61, 6.58], [-9.99, 2.89, 6.58], [-10.02, 2.88, 9.9], [-1.26, 3.6, 9.9], [-1.25, 3.61, 13.27], [-10.01, 2.89, 13.27], [-10.01, 2.89, 16.5], [-1.25, 3.61, 16.5], [-1.25, 3.61, 19.85], [-10.01, 2.88, 19.85], [-10.03, 2.87, 23.16], [-1.27, 3.6, 23.19], [-2.49, 5.78, 6.58], [-1.23, 5.06, 6.58], [-1.26, 5.05, 9.9], [-2.51, 5.77, 9.9], [-2.5, 5.78, 13.27], [-1.25, 5.06, 13.27], [-1.25, 5.06, 16.5], [-2.5, 5.78, 16.5], [-2.5, 5.77, 19.85], [-1.25, 5.05, 19.85], [-1.27, 5.04, 23.19], [-2.52, 5.77, 23.19], [-6.09, 3.03, 45.27], [-6.29, 4.9, 44.22], [-8.11, 6.08, 44.53], [-6.83, 1.67, 43.69], [-4.55, 5.65, 43.09], [-8.81, 4.86, 42.46], [-1.27, 5.17, 41.75], [-5.53, 4.36, 41.15], [-7.71, 5.24, 40.22], [-6.37, 0.95, 39.85], [-3.97, 5.03, 39.2], [-8.46, 3.94, 38.55], [-10.58, 4.55, 38.14], [-4.91, 3.68, 37.28], [-7.3, 4.26, 36.64], [-5.87, 0.22, 36.05], [-3.7, 4.28, 35.13], [-7.99, 3.25, 34.75], [-9.98, 4.08, 34.11], [-10.08, 6.24, 33.45], [-6.57, 3.6, 33.05], [-6.53, 5.98, 32.18], [-7.67, 0.06, 31.55], [-7.59, 2.52, 31.0], [-4.12, 0.1, 30.01], [-9.63, 5.56, 29.65], [-6.0, 3.18, 29.09], [-6.07, 5.3, 28.28], [-8.21, 6.03, 27.96], [-2.98, 5.26, 27.39], [-5.17, 5.26, 26.26], [-8.96, 4.28, 26.54], [-1.71, 6.28, 45.27], [-0.66, 1.65, 44.22], [-2.48, 2.83, 44.53], [-2.45, 4.92, 43.69], [-8.92, 2.39, 43.09], [-3.18, 1.61, 42.46], [-5.65, 1.92, 41.75], [-9.91, 1.11, 41.15], [-2.08, 1.99, 40.22], [-1.99, 4.2, 39.85], [-8.35, 1.78, 39.2], [-2.83, 0.69, 38.55], [-4.95, 1.3, 38.14], [-9.29, 0.43, 37.28], [-1.67, 1.01, 36.64], [-1.49, 3.47, 36.05], [-8.08, 1.03, 35.13], [-3.61, 6.5, 34.75], [-4.35, 0.83, 34.11], [-4.45, 2.99, 33.45], [-0.94, 0.35, 33.05], [-0.9, 2.73, 32.18], [-3.29, 3.31, 31.55], [-3.21, 5.77, 31.0], [-9.75, 3.35, 30.01], [-4.0, 2.31, 29.65], [-1.62, 6.42, 29.09], [-0.44, 2.05, 28.28], [-2.58, 2.78, 27.95], [-7.36, 2.02, 27.4], [-9.55, 2.0, 26.27], [-3.31, 1.03, 26.51]], "largest_force_eV_per_A": 0.044}, "run_times": ["structure search with the learned potential PET-MAD and D3 (208 atoms): 861 s on 16 vCPUs (AMD EPYC).", "r²SCAN+rVV10 potentials and edges of a bulk crystal in our DFT code, 2 runs (4 to 8 atoms): 3 to 5 s each on 16 vCPUs (AMD EPYC).", "HSE06 band edges of a bulk crystal in our DFT code, 2 runs (4 to 8 atoms): 4 to 9 s each on 16 vCPUs (AMD EPYC).", "r²SCAN+rVV10 relaxation of a slab in our DFT code, 5 runs (64 to 208 atoms): 40 to 426 s each on 16 vCPUs (AMD EPYC).", "r²SCAN+rVV10 single point of a slab in our DFT code, 5 runs (64 to 208 atoms): 21 to 171 s each on 16 vCPUs (AMD EPYC)."]}